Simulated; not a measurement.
{"series": "Adsorption of the methylsilanes on bare Cu₂O(111)", "what_changes": "the number of methyl groups", "about": "These values are gathered from the members' own records, and the series may have further members that aren't given here. A pair of members is compared in the methods that have both. The methods disagree on it if two put it in opposite orders, each by more than any stated margin, and it's otherwise too close to tell if one is within that margin. Signs are counted likewise. A percentage is null where the mean size is within the margin. Agreement between methods doesn't show that they're right.", "quantities": [{"quantity": "adsorption energy, in eV", "methods_and_checks": ["Plane-wave PAW DFT, with one adsorbate in a periodic slab's cell. A learned potential proposed the poses, r²SCAN+rVV10 relaxed the best, and the other functionals took its lowest structure, which they relaxed again on metals and left as it was elsewhere, so another form may be lower in them. Each value is for the lowest structure found in which the adsorbate stays whole, counted from the clean slab and the free adsorbate, and is negative for binding. A member that reacted in every start, or in effect in its lowest structure, is missing. Reactions weren't searched for and no barrier was calculated, so a member with no remark on a lower product may be only metastable too. Members can also differ in their cell, as each one's coverage shows, and unlike surfaces in their slab's thickness and in how fully they're ended."], "members": [{"member": "SiH4", "note": "0.8 per nm²; H bonded to the surface's Cu at 1.54 Å; counted from a metastable form of the clean slab; its class is unchecked against measurements; its own record has a doubt. ", "r²SCAN+rVV10": -0.82, "rev-vdW-DF2": -0.68, "RPBE-D3": -0.85, "HSE06-D3": -0.9, "ωB97M-V": -0.79}, {"member": "SiHMe3", "note": "0.8 per nm²; H bonded to the surface's Cu at 1.56 Å; counted from another form of the clean slab, 0.12 eV below its first in r²SCAN+rVV10; the search also met a lower product of a reaction, at -2.35 eV in r²SCAN+rVV10; its class is unchecked against measurements", "r²SCAN+rVV10": -1.16, "rev-vdW-DF2": -0.98, "RPBE-D3": -1.27, "HSE06-D3": -1.35, "ωB97M-V": -1.21}, {"member": "SiMe4", "note": "0.8 per nm²; C bonded to the surface's Cu at 2.19 Å; counted from another form of the clean slab, 0.11 eV below its first in r²SCAN+rVV10; its class is unchecked against measurements", "r²SCAN+rVV10": -0.81, "rev-vdW-DF2": -0.61, "RPBE-D3": -0.91, "HSE06-D3": -1.01, "ωB97M-V": -0.89}], "agreement": {"margin": 0.05, "all methods": {"on_each_member's_sign": {"agree": 3, "disagree": 0}, "on_each_pair's_order": {"agree": 2, "disagree": 1}}, "rev-vdW-DF2 against r²SCAN+rVV10": {"on_each_member's_sign": {"agree": 3, "disagree": 0}, "on_each_pair's_order": {"agree": 2, "disagree": 0, "too_close_to_tell": 1}, "mean_difference": 0.173, "mean_absolute_difference_as_percent_of_the_mean_size": 18.6, "mean_absolute_difference_in_changes_between_members_as_percent_of_their_mean_size": 17.1}, "RPBE-D3 against r²SCAN+rVV10": {"on_each_member's_sign": {"agree": 3, "disagree": 0}, "on_each_pair's_order": {"agree": 2, "disagree": 0, "too_close_to_tell": 1}, "mean_difference": -0.08, "mean_absolute_difference_as_percent_of_the_mean_size": 8.6, "mean_absolute_difference_in_changes_between_members_as_percent_of_their_mean_size": 22.9}, "HSE06-D3 against r²SCAN+rVV10": {"on_each_member's_sign": {"agree": 3, "disagree": 0}, "on_each_pair's_order": {"agree": 2, "disagree": 0, "too_close_to_tell": 1}, "mean_difference": -0.157, "mean_absolute_difference_as_percent_of_the_mean_size": 16.8, "mean_absolute_difference_in_changes_between_members_as_percent_of_their_mean_size": 34.3}, "ωB97M-V against r²SCAN+rVV10": {"on_each_member's_sign": {"agree": 3, "disagree": 0}, "on_each_pair's_order": {"agree": 2, "disagree": 0, "too_close_to_tell": 1}, "mean_difference": -0.0333, "mean_absolute_difference_as_percent_of_the_mean_size": 5.7, "mean_absolute_difference_in_changes_between_members_as_percent_of_their_mean_size": 31.4}}}]}